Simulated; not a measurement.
{"subject": "Diffusion of Mg along the (11-22)[1-100] symmetric tilt boundary of Ru (hcp)", "series": ["Solutes and the host's own atoms diffusing along the (11-22)[1-100] symmetric tilt boundary of Ru (hcp), in which the moving element changes", "Diffusion of Mg along grain boundaries of Ru (hcp), in which the boundary changes", "Diffusion of Mg along the (11-22)[1-100] symmetric tilt boundary of metals, in which the host changes"], "method": "Plane-wave PAW r²SCAN, at a cutoff of 450 eV, with no spin–orbit coupling, zero-point energy, tunnelling or entropy. The periodic cell has 176 sites and one defect, 10.1 Å from its images. Its size is fixed, as are the atoms at its second boundary, 12.7 Å away. The perfect crystal's cell has 96 sites, and meshes that are about as dense. A learned potential proposed the defect's forms and the hops between them, some of several atoms at once, within about 4.5 Å of the boundary. An optimiser of ours then relaxed on r²SCAN's forces the forms that might be lowest, and the forms and saddles of the lowest routes, aiming at 0.03 eV/Å, on 4 k-points and with a Gaussian smearing of 0.25 eV. Those runs had no spin. It passed by those of the host's hops that the potential, corrected by the case's DFT results, put about 0.3 eV or more under their route's top. Hops in which atoms pass from site to site in a ring round the cell were left out. Each relaxed hop was traced from end to end, in steps that move no atom by more than about 1 Å, so a short one may have no points but its ends and its top. No frequencies were calculated. Each energy is a single point on 25 k-points, with a search for lower electronic states, extrapolated from a smearing of 0.15 eV. There the program solves a few k-points and interpolates to the rest, and the search's trials take a coarser mesh. The other methods are such single points on r²SCAN's deciding structures, on 25 k-points, scaled to their own volume of Ru: PBEsol (360 eV, lengths × 0.9954) and RPBE (360 eV, lengths × 1.0116). Lengths, charges and moments are r²SCAN's. A route is a chain of hops that carries Mg on without end, at least partly along the named direction, and its migration barrier is its highest point over that defect's lowest form. A guest and its vacancy or extra atom travel together, within about half the cell's width, so routes on which they part are left out. Each activation energy counts from the lowest state in its own cell, so where the boundary binds the mover it can have a higher one than the crystal and still carry more. An activation energy adds the cost of forming that defect from the lowest state of Mg in the same cell, with the host's atoms taken from or given to the perfect crystal.", "known_errors": "In random cases without a gap, a second search, twice as hard and on another potential, changed the easiest direction's value by 0.03 eV on average (2% of the mean value), and by over 0.1 eV in 4 of 32, and the other direction's by 0.02 eV on average (1% of the mean value), and by over 0.1 eV in 3 of 32. In tests, mostly of metals' grain boundaries, a new search in a cell of about twice the area changed the easiest direction's value by 0.15 eV on average (8% of the mean value), and by over 0.1 eV in 7 of 12, and the other direction's by 0.13 eV on average (6% of the mean value), and by over 0.1 eV in 3 of 11. One ordered boundary or interface at 0 K isn't a real one, which is more disordered and has many routes.", "lab_check": "This sort missed its lab check, of activation energies in metals. Differences between guests in one metal were off by 0.41 eV, or 148% of their measured size. Differences between metals' self-diffusion were off by 0.50 eV, or 54% of their measured size. Most guests' measurements are of the triple product, which includes segregation, and were compared with the route's top over the guest in the perfect crystal. The median of three of our higher-energy boundaries stood for a polycrystal. Each was taken in its easiest direction, though a real polycrystal needs the harder ones too.", "clean_boundary": {"method": "r²SCAN", "crystal": "hcp", "disorientation_deg": 64.8, "energy_J_m2": 0.768, "excess_volume_A": 0.13, "work_of_separation_J_m2": 6.07, "roomiest_hole_radius_A": 2.03, "roomiest_hole_radius_in_the_bulk_A": 1.89, "repeat_in_coincidence_cells": 1, "found_by": "A search of 2,347 trials on interatomic potentials, ranked by the learned PET-MAD, varied the grains' slide, the boundary's number of atoms and its repeat, at the crystal's composition. r²SCAN relaxed the lowest candidates, and this is the lowest of those that ended soundly, or the simplest that ties with it."}, "in_the_perfect_crystal": [{"defect": "Mg on a site", "searched": {"PET-MAD": {"starts": 5, "forms": 1}, "r²SCAN": {"forms": 1}}, "forms": [{"form": "A", "Mg": {"neighbours_A": {"Ru": [2.69, 2.69, 2.69, 2.69, 2.69, 2.69, 2.74, 2.74, 2.74, 2.74, 2.74, 2.74]}, "next_atom_beyond_those_A": 3.77, "Voronoi_volume_A3": 14.1, "from_the_nearest_Ru_site_A": 0.0, "Bader_charge_e": 1.6}, "over_the_lowest_form_eV": {"r²SCAN": 0.0}}], "lowest_form_over_the_lowest_state_of_Mg_here_eV": {"r²SCAN": 0.0, "PBEsol": 0.0, "RPBE": 0.0}}, {"defect": "Mg in place of Ru, with one Ru vacancy", "searched": {"PET-MAD": {"starts": 40, "forms": 9, "paths": 32}, "r²SCAN": {"forms": 5, "paths": 3, "further_tops_looked_at": 1}}, "forms": [{"form": "A", "Mg": {"neighbours_A": {"Ru": [2.64, 2.65, 2.68, 2.68, 2.73, 2.73, 2.73, 2.78, 2.79, 2.8, 2.81]}, "next_atom_beyond_those_A": 3.66, "Voronoi_volume_A3": 15.7, "from_the_nearest_Ru_site_A": 0.15, "Bader_charge_e": 1.59}, "emptiest_Ru_site_before_it_was_emptied": {"neighbours_A": {"Ru": [2.64, 2.64, 2.64, 2.64, 2.64, 2.64, 2.7, 2.7, 2.7, 2.7, 2.7, 2.7]}, "next_atom_beyond_those_A": 3.78, "Voronoi_volume_A3": 13.5}, "nearest_atom_to_that_site_now_A": 2.5, "Mg_to_that_A": 2.5, "over_the_lowest_form_eV": {"r²SCAN": 0.0}}, {"form": "B", "Mg": {"neighbours_A": {"Ru": [2.66, 2.66, 2.68, 2.68, 2.69, 2.72, 2.74, 2.74, 2.78, 2.79, 2.87]}, "next_atom_beyond_those_A": 3.66, "Voronoi_volume_A3": 15.6, "from_the_nearest_Ru_site_A": 0.12, "Bader_charge_e": 1.58}, "emptiest_Ru_site_before_it_was_emptied": {"neighbours_A": {"Ru": [2.64, 2.64, 2.64, 2.64, 2.64, 2.64, 2.7, 2.7, 2.7, 2.7, 2.7, 2.7]}, "next_atom_beyond_those_A": 3.78, "Voronoi_volume_A3": 13.5}, "nearest_atom_to_that_site_now_A": 2.59, "Mg_to_that_A": 2.59, "over_the_lowest_form_eV": {"r²SCAN": 0.07}}, {"form": "C", "Mg": {"neighbours_A": {"Ru": [2.69, 2.69, 2.69, 2.69, 2.69, 2.69, 2.73, 2.74, 2.74, 2.74, 2.74, 2.75]}, "next_atom_beyond_those_A": 3.76, "Voronoi_volume_A3": 14.1, "from_the_nearest_Ru_site_A": 0.0, "Bader_charge_e": 1.59}, "emptiest_Ru_site_before_it_was_emptied": {"neighbours_A": {"Ru": [2.64, 2.64, 2.64, 2.64, 2.64, 2.64, 2.7, 2.7, 2.7, 2.7, 2.7, 2.7]}, "next_atom_beyond_those_A": 3.78, "Voronoi_volume_A3": 13.5}, "nearest_atom_to_that_site_now_A": 2.61, "Mg_to_that_A": 4.68, "over_the_lowest_form_eV": {"r²SCAN": 0.22}}], "lowest_form_over_the_lowest_state_of_Mg_here_eV": {"r²SCAN": 2.55, "PBEsol": 2.73, "RPBE": 2.38}, "main_hops": [{"hop": 1, "between_forms": ["B", "B"], "atoms_that_move_A": [["Mg", 2.47]], "Mg_at_the_top": {"neighbours_A": {"Ru": [2.43, 2.48, 2.49, 2.56, 2.89, 2.89, 2.89, 2.89]}, "next_atom_beyond_those_A": 3.48, "Voronoi_volume_A3": 17.4, "Bader_charge_e": 1.58}, "top_over_its_two_ends_eV": {"r²SCAN": [0.76, 0.76]}, "top_over_the_lowest_form_eV": {"r²SCAN": 0.83}}, {"hop": 2, "between_forms": ["B", "B"], "atoms_that_move_A": [["Ru", 2.77]], "Ru_at_the_top": {"neighbours_A": {"Ru": [2.37, 2.45, 2.45, 2.82, 2.82, 2.82, 2.82], "Mg": [2.58]}, "next_atom_beyond_those_A": 3.48, "Voronoi_volume_A3": 16.9, "Bader_charge_e": -0.11}, "top_over_its_two_ends_eV": {"r²SCAN": [2.22, 2.22]}, "top_over_the_lowest_form_eV": {"r²SCAN": 2.3}}, {"hop": 3, "between_forms": ["B", "C"], "atoms_that_move_A": [["Ru", 2.62]], "Ru_at_the_top": {"neighbours_A": {"Ru": [2.4, 2.44, 2.44, 2.53, 2.81, 2.81, 2.83, 2.83]}, "next_atom_beyond_those_A": 3.47, "Voronoi_volume_A3": 16.8, "Bader_charge_e": 0.06}, "top_over_its_two_ends_eV": {"r²SCAN": [2.27, 2.12]}, "top_over_the_lowest_form_eV": {"r²SCAN": 2.34}}], "lowest_route_in_any_direction": {"hops_in_a_repeat": 5, "repeat_A": 2.7, "highest_hop": 3, "migration_barrier_eV": {"r²SCAN": 2.34, "PBEsol": 2.43, "RPBE": 2.16}}}, {"defect": "Mg as an interstitial, or on a site beside an interstitial Ru atom", "not_calculated": "The learned potential put this defect's forms, and any routes that it found, over 1 eV above another's."}], "at_the_boundary": [{"defect": "Mg on a site", "searched": {"PET-MAD": {"starts": 20, "forms": 4}, "r²SCAN": {"forms": 3}}, "forms": [{"form": "A", "Mg": {"height_A": 0.0, "neighbours_A": {"Ru": [2.67, 2.74, 2.74, 2.74, 2.74, 2.75, 2.76, 2.76, 2.76, 2.77, 2.8, 2.8]}, "next_atom_beyond_those_A": 3.73, "Voronoi_volume_A3": 14.9, "from_the_nearest_Ru_site_A": 0.09, "Bader_charge_e": 1.59}, "over_the_lowest_form_eV": {"r²SCAN": 0.0}}], "lowest_form_over_the_lowest_state_of_Mg_here_eV": {"r²SCAN": 0.0, "PBEsol": 0.0, "RPBE": 0.0}}, {"defect": "Mg in place of Ru, with one Ru vacancy", "searched": {"PET-MAD": {"starts": 164, "forms": 133, "paths": 452}, "r²SCAN": {"forms": 11, "paths": 11, "further_tops_looked_at": 4}}, "forms": [{"form": "A", "Mg": {"height_A": 0.68, "neighbours_A": {"Ru": [2.59, 2.63, 2.69, 2.69, 2.75, 2.89, 2.9, 3.03, 3.04, 3.18, 3.2, 3.25]}, "next_atom_beyond_those_A": 3.61, "Voronoi_volume_A3": 17.9, "from_the_nearest_Ru_site_A": 0.57, "Bader_charge_e": 1.59}, "emptiest_Ru_site_before_it_was_emptied": {"height_A": 1.25, "neighbours_A": {"Ru": [2.5, 2.61, 2.63, 2.65, 2.65, 2.67, 2.67, 2.67, 2.68, 2.75, 2.76]}, "next_atom_beyond_those_A": 3.64, "Voronoi_volume_A3": 13.8}, "nearest_atom_to_that_site_now_A": 1.94, "Mg_to_that_A": 1.94, "over_the_lowest_form_eV": {"r²SCAN": 0.0}}, {"form": "B", "Mg": {"height_A": 1.21, "neighbours_A": {"Ru": [2.53, 2.6, 2.6, 2.68, 2.73, 2.79, 2.88, 2.89, 2.9, 2.93]}, "next_atom_beyond_those_A": 3.29, "Voronoi_volume_A3": 16.6, "from_the_nearest_Ru_site_A": 0.32, "Bader_charge_e": 1.58}, "emptiest_Ru_site_before_it_was_emptied": {"height_A": 1.25, "neighbours_A": {"Ru": [2.5, 2.61, 2.63, 2.65, 2.65, 2.67, 2.67, 2.67, 2.68, 2.75, 2.76]}, "next_atom_beyond_those_A": 3.64, "Voronoi_volume_A3": 13.8}, "nearest_atom_to_that_site_now_A": 2.33, "Mg_to_that_A": 2.33, "over_the_lowest_form_eV": {"r²SCAN": 0.23}}, {"form": "C", "Mg": {"height_A": 1.21, "neighbours_A": {"Ru": [2.54, 2.62, 2.62, 2.66, 2.73, 2.73, 2.76, 2.89, 2.93, 2.94]}, "next_atom_beyond_those_A": 3.3, "Voronoi_volume_A3": 16.4, "from_the_nearest_Ru_site_A": 0.31, "Bader_charge_e": 1.58}, "emptiest_Ru_site_before_it_was_emptied": {"height_A": 1.25, "neighbours_A": {"Ru": [2.5, 2.61, 2.63, 2.65, 2.65, 2.67, 2.67, 2.67, 2.68, 2.75, 2.76]}, "next_atom_beyond_those_A": 3.64, "Voronoi_volume_A3": 13.8}, "nearest_atom_to_that_site_now_A": 2.34, "Mg_to_that_A": 2.34, "over_the_lowest_form_eV": {"r²SCAN": 0.24}}, {"form": "D", "Mg": {"height_A": 0.04, "neighbours_A": {"Ru": [2.7, 2.71, 2.72, 2.72, 2.72, 2.73, 2.76, 2.77, 2.79, 2.82, 2.84]}, "next_atom_beyond_those_A": 3.76, "Voronoi_volume_A3": 15.9, "from_the_nearest_Ru_site_A": 0.07, "Bader_charge_e": 1.58}, "emptiest_Ru_site_before_it_was_emptied": {"height_A": 1.25, "neighbours_A": {"Ru": [2.5, 2.61, 2.63, 2.65, 2.65, 2.67, 2.67, 2.67, 2.68, 2.75, 2.76]}, "next_atom_beyond_those_A": 3.64, "Voronoi_volume_A3": 13.8}, "nearest_atom_to_that_site_now_A": 2.44, "Mg_to_that_A": 2.62, "over_the_lowest_form_eV": {"r²SCAN": 0.26}}, {"form": "E", "Mg": {"height_A": 1.24, "neighbours_A": {"Ru": [2.55, 2.65, 2.66, 2.68, 2.7, 2.7, 2.71, 2.73, 2.74, 2.75, 2.78]}, "next_atom_beyond_those_A": 3.59, "Voronoi_volume_A3": 14.4, "from_the_nearest_Ru_site_A": 0.04, "Bader_charge_e": 1.58}, "emptiest_Ru_site_before_it_was_emptied": {"height_A": 1.25, "neighbours_A": {"Ru": [2.5, 2.61, 2.63, 2.65, 2.65, 2.67, 2.67, 2.67, 2.68, 2.75, 2.76]}, "next_atom_beyond_those_A": 3.64, "Voronoi_volume_A3": 13.8}, "nearest_atom_to_that_site_now_A": 2.25, "Mg_to_that_A": 3.66, "over_the_lowest_form_eV": {"r²SCAN": 0.64}}, {"form": "F", "Mg": {"height_A": 1.18, "neighbours_A": {"Ru": [2.54, 2.65, 2.69, 2.7, 2.71, 2.74, 2.75, 2.77, 2.78, 2.79]}, "next_atom_beyond_those_A": 3.54, "Voronoi_volume_A3": 16.1, "from_the_nearest_Ru_site_A": 0.13, "Bader_charge_e": 1.57}, "emptiest_Ru_site_before_it_was_emptied": {"height_A": 0.0, "neighbours_A": {"Ru": [2.65, 2.65, 2.67, 2.67, 2.69, 2.69, 2.73, 2.73, 2.75, 2.75, 2.76, 2.76]}, "next_atom_beyond_those_A": 3.81, "Voronoi_volume_A3": 14.2}, "nearest_atom_to_that_site_now_A": 2.54, "Mg_to_that_A": 2.54, "over_the_lowest_form_eV": {"r²SCAN": 0.76}}, {"form": "G", "Mg": {"height_A": 1.28, "neighbours_A": {"Ru": [2.54, 2.62, 2.66, 2.68, 2.69, 2.7, 2.7, 2.71, 2.71, 2.78, 2.8]}, "next_atom_beyond_those_A": 3.65, "Voronoi_volume_A3": 14.3, "from_the_nearest_Ru_site_A": 0.03, "Bader_charge_e": 1.58}, "emptiest_Ru_site_before_it_was_emptied": {"height_A": 1.25, "neighbours_A": {"Ru": [2.5, 2.61, 2.63, 2.65, 2.65, 2.67, 2.67, 2.67, 2.68, 2.75, 2.76]}, "next_atom_beyond_those_A": 3.64, "Voronoi_volume_A3": 13.8}, "nearest_atom_to_that_site_now_A": 2.37, "Mg_to_that_A": 3.67, "over_the_lowest_form_eV": {"r²SCAN": 0.79}}], "lowest_form_over_the_lowest_state_of_Mg_here_eV": {"r²SCAN": 1.94, "PBEsol": 2.05, "RPBE": 1.78}, "main_hops": [{"hop": 1, "between_forms": ["B", "C"], "atoms_that_move_A": [["Mg", 2.03]], "Mg_at_the_top": {"height_A": 1.09, "neighbours_A": {"Ru": [2.5, 2.53, 2.55, 2.67, 2.68, 2.89, 2.97, 3.05, 3.07]}, "next_atom_beyond_those_A": 3.32, "Voronoi_volume_A3": 17.5, "Bader_charge_e": 1.58}, "top_over_its_two_ends_eV": {"r²SCAN": [0.16, 0.16]}, "top_over_the_lowest_form_eV": {"r²SCAN": 0.4}}, {"hop": 2, "between_forms": ["D", "F"], "atoms_that_move_A": [["Mg", 2.5]], "Mg_at_the_top": {"height_A": 0.74, "neighbours_A": {"Ru": [2.43, 2.47, 2.48, 2.57]}, "next_atom_beyond_those_A": 2.88, "Voronoi_volume_A3": 18.1, "Bader_charge_e": 1.57}, "top_over_its_two_ends_eV": {"r²SCAN": [1.2, 0.7]}, "top_over_the_lowest_form_eV": {"r²SCAN": 1.46}}, {"hop": 3, "between_forms": ["B", "G"], "atoms_that_move_A": [["Ru", 2.26]], "Ru_at_the_top": {"height_A": 0.06, "neighbours_A": {"Ru": [2.49, 2.54, 2.57, 2.78, 2.81, 2.92], "Mg": [2.86]}, "next_atom_beyond_those_A": 3.19, "Voronoi_volume_A3": 17.9, "Bader_charge_e": 0.02, "moment_muB": 1.03}, "top_over_its_two_ends_eV": {"r²SCAN": [1.39, 0.84]}, "top_over_the_lowest_form_eV": {"r²SCAN": 1.63}}, {"hop": 4, "between_forms": ["A", "G"], "atoms_that_move_A": [["Ru", 2.5]], "Ru_at_the_top": {"height_A": 1.05, "neighbours_A": {"Ru": [2.45, 2.49, 2.53, 2.62, 2.83, 2.84, 3.06], "Mg": [2.58]}, "next_atom_beyond_those_A": 3.17, "Voronoi_volume_A3": 16.9, "Bader_charge_e": -0.15}, "top_over_its_two_ends_eV": {"r²SCAN": [1.7, 0.91]}, "top_over_the_lowest_form_eV": {"r²SCAN": 1.7}}, {"hop": 5, "between_forms": ["E", "F"], "atoms_that_move_A": [["Ru", 2.72]], "Ru_at_the_top": {"height_A": 0.65, "neighbours_A": {"Ru": [2.3, 2.45, 2.51]}, "next_atom_beyond_those_A": 2.78, "Voronoi_volume_A3": 17.5, "Bader_charge_e": 0.02}, "top_over_its_two_ends_eV": {"r²SCAN": [1.59, 1.47]}, "top_over_the_lowest_form_eV": {"r²SCAN": 2.23}}], "lowest_route_along_[1-100]": {"hops_in_a_repeat": 18, "repeat_A": {"[1-100]": 4.68, "[11-2-3]": 5.05}, "highest_hop": 5, "migration_barrier_eV": {"r²SCAN": 2.23, "PBEsol": 2.37, "RPBE": 2.11}}, "lowest_route_along_[11-2-3]": {"hops_in_a_repeat": 10, "repeat_A": {"[1-100]": 0.0, "[11-2-3]": 5.05}, "highest_hop": 4, "migration_barrier_eV": {"r²SCAN": 1.7, "PBEsol": 1.8, "RPBE": 1.61}}}, {"defect": "Mg as an interstitial, or on a site beside an interstitial Ru atom", "not_calculated": "The learned potential put this defect's forms, and any routes that it found, over 1 eV above another's."}], "result": {"in the perfect crystal": {"carried_in_r²SCAN_by": "Mg in place of Ru, with one Ru vacancy", "activation_energy_eV": {"r²SCAN": 4.9, "PBEsol": 5.16, "RPBE": 4.54}}, "along [1-100]": {"carried_in_r²SCAN_by": "Mg in place of Ru, with one Ru vacancy", "activation_energy_eV": {"r²SCAN": 4.17, "PBEsol": 4.42, "RPBE": 3.88}}, "along [11-2-3]": {"carried_in_r²SCAN_by": "Mg in place of Ru, with one Ru vacancy", "activation_energy_eV": {"r²SCAN": 3.64, "PBEsol": 3.85, "RPBE": 3.39}}, "easiest_top_over_the_lowest_state_in_the_perfect_crystal_eV": {"r²SCAN": 3.16, "PBEsol": 3.35, "RPBE": 2.93}, "easiest_direction_less_the_perfect_crystal_eV": {"r²SCAN": -1.26, "PBEsol": -1.31, "RPBE": -1.15}, "with_the_segregation_energy_counted": {"about": "That difference plus the segregation energy is the change in the activation energy of the flux of Mg, while it's dilute and in equilibrium with the perfect crystal. A strongly bound one soon fills its sites, and then gains less.", "easiest_direction_less_the_perfect_crystal_eV": {"r²SCAN": -1.73, "PBEsol": -1.81, "RPBE": -1.6}, "agreement": "The methods agree on the sign. In r²SCAN, PBEsol and RPBE that flux has a lower activation energy along the boundary. They span 0.21 eV, or 12% of the largest."}, "log10_rates": {"about": "The common logarithm of (kT/h) exp(−E/kT), per second, with that activation energy as E. The prefactor is assumed, and entropies and correlation are left out, so it may be off by a few powers of ten.", "at_100_C": {"easiest direction": {"r²SCAN": -36.3, "PBEsol": -39.1, "RPBE": -32.9, "spread": 6.2}, "perfect crystal": {"r²SCAN": -53.3, "PBEsol": -56.8, "RPBE": -48.4, "spread": 8.4}}, "at_400_C": {"easiest direction": {"r²SCAN": -14.1, "PBEsol": -15.7, "RPBE": -12.2, "spread": 3.5}, "perfect crystal": {"r²SCAN": -23.5, "PBEsol": -25.5, "RPBE": -20.8, "spread": 4.7}}}}, "structures": {"of": "Mg in place of Ru, with one Ru vacancy, at the boundary, relaxed in r²SCAN", "cell_A": [[9.3673, 5.0477, 0.0], [0.0, 10.0955, 0.0], [0.0, 0.0, 25.3809]], "boundary_at_z_A": 12.69, "symbols": "Ru Ru Ru Ru Ru Ru Ru Ru Ru Ru Ru Ru Ru Ru Ru Ru Ru Ru Ru Ru Ru Ru Ru Ru Ru Ru Ru Ru Ru Ru Ru Ru Ru Ru Ru Ru Ru Ru Ru Ru Ru Ru Ru Ru Ru Ru Ru Ru Ru Ru Ru Ru Ru Ru Ru Ru Ru Ru Ru Ru Ru Ru Ru Ru Ru Ru Ru Ru Ru Ru Ru Ru Ru Ru Ru Ru Ru Ru Ru Ru Ru Ru Ru Ru Ru Ru Ru Ru Ru Ru Ru Ru Ru Ru Ru Ru Ru Ru Ru Ru Ru Ru Ru Ru Ru Ru Ru Ru Ru Ru Ru Ru Ru Ru Ru Ru Ru Ru Ru Ru Ru Ru Ru Ru Ru Ru Ru Ru Ru Ru Ru Ru Ru Ru Ru Ru Ru Ru Ru Ru Ru Ru Ru Ru Ru Ru Ru Ru Ru Ru Ru Ru Ru Ru Ru Ru Ru Ru Ru Ru Ru Ru Ru Ru Ru Ru Ru Ru Ru Ru Ru Ru Ru Ru Mg", "lowest_form_A": [[0.76, 2.33, 0.0], [1.58, 4.86, 0.0], [3.11, 3.06, 1.25], [3.92, 0.54, 1.25], [3.11, 3.06, 24.13], [3.92, 0.54, 24.13], [0.76, 7.38, 0.0], [1.58, 9.9, 0.0], [3.11, 8.11, 1.25], [3.92, 5.59, 1.25], [3.11, 8.11, 24.13], [3.92, 5.59, 24.13], [5.45, 7.38, 0.0], [6.26, 9.9, 0.0], [7.79, 8.11, 1.25], [8.6, 5.59, 1.25], [7.79, 8.11, 24.13], [8.6, 5.59, 24.13], [5.45, 12.43, 0.0], [6.26, 14.95, 0.0], [7.79, 13.16, 1.25], [8.6, 10.64, 1.25], [7.79, 13.16, 24.13], [8.6, 10.64, 24.13], [1.58, 1.25, 2.33], [0.76, 3.77, 2.33], [3.91, 1.97, 3.51], [3.12, 4.5, 3.51], [1.56, 2.69, 4.63], [0.78, 0.17, 4.63], [3.9, 3.43, 5.79], [3.12, 0.91, 5.79], [0.77, 1.62, 6.91], [1.56, 4.14, 6.92], [3.12, 2.35, 8.08], [3.9, 4.88, 8.07], [0.8, 3.08, 9.23], [1.57, 0.56, 9.19], [3.91, 1.27, 10.36], [3.09, 3.81, 10.38], [0.72, 4.56, 11.43], [4.01, 2.65, 12.72], [3.17, 0.16, 12.72], [0.77, 4.48, 13.94], [3.08, 3.78, 15.0], [3.9, 1.27, 15.03], [0.81, 3.07, 16.14], [1.58, 0.56, 16.19], [3.12, 2.35, 17.3], [3.9, 4.87, 17.3], [0.78, 1.62, 18.47], [1.56, 4.14, 18.46], [3.91, 3.42, 19.59], [3.13, 0.91, 19.6], [1.56, 2.69, 20.75], [0.79, 0.17, 20.75], [3.91, 1.97, 21.87], [3.12, 4.5, 21.87], [0.76, 3.77, 23.05], [1.58, 1.25, 23.06], [1.58, 6.3, 2.33], [0.76, 8.82, 2.33], [3.9, 7.02, 3.51], [3.12, 9.54, 3.51], [1.56, 7.74, 4.63], [0.78, 5.22, 4.63], [3.9, 8.48, 5.78], [3.12, 5.95, 5.8], [0.78, 6.67, 6.92], [1.56, 9.2, 6.94], [3.12, 7.41, 8.07], [3.9, 9.93, 8.07], [0.78, 8.12, 9.19], [1.57, 5.59, 9.2], [3.91, 6.31, 10.37], [3.1, 8.84, 10.37], [1.58, 7.04, 11.44], [0.8, 9.53, 11.47], [3.93, 7.73, 12.7], [3.1, 5.2, 12.69], [1.58, 7.03, 13.94], [0.84, 9.58, 13.9], [3.11, 8.83, 15.02], [3.91, 6.3, 15.02], [0.78, 8.12, 16.19], [1.57, 5.58, 16.18], [3.13, 7.4, 17.31], [3.91, 9.92, 17.32], [0.79, 6.67, 18.46], [1.57, 9.2, 18.44], [3.91, 8.47, 19.6], [3.12, 5.94, 19.58], [1.56, 7.74, 20.76], [0.78, 5.22, 20.75], [3.91, 7.02, 21.87], [3.12, 9.54, 21.87], [0.76, 8.82, 23.05], [1.58, 6.3, 23.05], [6.26, 6.3, 2.33], [5.44, 8.82, 2.33], [8.59, 7.02, 3.51], [7.8, 9.54, 3.51], [6.24, 7.74, 4.63], [5.46, 5.22, 4.63], [8.59, 8.48, 5.79], [7.8, 5.96, 5.79], [5.46, 6.67, 6.92], [6.25, 9.19, 6.91], [7.81, 7.41, 8.07], [8.59, 9.92, 8.07], [5.46, 8.12, 9.19], [6.27, 5.6, 9.2], [8.59, 6.32, 10.37], [7.78, 8.85, 10.36], [6.25, 7.04, 11.44], [5.44, 9.55, 11.44], [8.46, 7.81, 12.7], [7.78, 5.26, 12.69], [6.26, 7.04, 13.95], [5.45, 9.54, 13.94], [7.79, 8.84, 15.03], [8.62, 6.32, 15.01], [5.46, 8.12, 16.2], [6.29, 5.6, 16.18], [7.82, 7.4, 17.32], [8.6, 9.91, 17.31], [5.47, 6.66, 18.47], [6.25, 9.19, 18.47], [8.59, 8.48, 19.59], [7.81, 5.95, 19.6], [6.24, 7.74, 20.76], [5.46, 5.22, 20.76], [8.6, 7.02, 21.88], [7.8, 9.54, 21.87], [5.45, 8.82, 23.05], [6.27, 6.3, 23.06], [6.26, 11.34, 2.32], [5.45, 13.87, 2.33], [8.59, 12.07, 3.51], [7.8, 14.59, 3.51], [6.25, 12.79, 4.63], [5.46, 10.27, 4.63], [8.59, 13.53, 5.78], [7.8, 11.0, 5.79], [5.46, 11.72, 6.91], [6.24, 14.24, 6.91], [7.8, 12.44, 8.07], [8.58, 14.98, 8.07], [5.46, 13.18, 9.19], [6.23, 10.65, 9.2], [8.6, 11.38, 10.36], [7.8, 13.9, 10.37], [6.26, 12.09, 11.44], [5.46, 14.61, 11.45], [8.59, 12.82, 12.7], [7.76, 10.31, 12.69], [6.28, 12.09, 13.95], [5.47, 14.61, 13.94], [7.81, 13.89, 15.02], [8.62, 11.35, 15.0], [5.47, 13.18, 16.19], [6.23, 10.64, 16.18], [7.81, 12.44, 17.3], [8.59, 14.97, 17.31], [5.47, 11.71, 18.47], [6.25, 14.23, 18.47], [8.6, 13.52, 19.59], [7.81, 11.0, 19.59], [6.25, 12.79, 20.76], [5.47, 10.26, 20.76], [8.59, 12.07, 21.87], [7.81, 14.59, 21.87], [5.45, 13.87, 23.05], [6.26, 11.34, 23.06], [1.48, 2.04, 12.01]], "top_of_the_easiest_route_A": [[0.76, 2.33, 0.0], [1.58, 4.86, 0.0], [3.11, 3.06, 1.25], [3.92, 0.54, 1.25], [3.11, 3.06, 24.13], [3.92, 0.54, 24.13], [0.76, 7.38, 0.0], [1.58, 9.9, 0.0], [3.11, 8.11, 1.25], [3.92, 5.59, 1.25], [3.11, 8.11, 24.13], [3.92, 5.59, 24.13], [5.45, 7.38, 0.0], [6.26, 9.9, 0.0], [7.79, 8.11, 1.25], [8.6, 5.59, 1.25], [7.79, 8.11, 24.13], [8.6, 5.59, 24.13], [5.45, 12.43, 0.0], [6.26, 14.95, 0.0], [7.79, 13.16, 1.25], [8.6, 10.64, 1.25], [7.79, 13.16, 24.13], [8.6, 10.64, 24.13], [1.58, 1.25, 2.33], [0.76, 3.77, 2.33], [3.9, 1.97, 3.51], [3.11, 4.49, 3.51], [1.55, 2.68, 4.63], [0.77, 0.16, 4.63], [3.89, 3.42, 5.79], [3.11, 0.9, 5.79], [0.76, 1.62, 6.91], [1.54, 4.14, 6.91], [3.1, 2.35, 8.09], [3.88, 4.87, 8.06], [0.75, 3.09, 9.21], [1.55, 0.52, 9.16], [3.92, 1.25, 10.35], [3.1, 3.82, 10.36], [0.73, 4.52, 11.54], [3.91, 2.7, 12.75], [3.12, 0.16, 12.74], [1.3, 3.22, 13.74], [3.22, 3.84, 15.11], [3.92, 1.27, 15.04], [0.8, 3.1, 16.21], [1.59, 0.56, 16.19], [3.14, 2.35, 17.31], [3.94, 4.89, 17.35], [0.8, 1.63, 18.45], [1.58, 4.15, 18.48], [3.92, 3.44, 19.6], [3.14, 0.91, 19.6], [1.57, 2.7, 20.75], [0.8, 0.17, 20.75], [3.92, 1.97, 21.88], [3.13, 4.5, 21.88], [0.77, 3.78, 23.05], [1.58, 1.25, 23.06], [1.58, 6.29, 2.32], [0.76, 8.82, 2.33], [3.9, 7.02, 3.51], [3.11, 9.54, 3.51], [1.55, 7.74, 4.62], [0.77, 5.21, 4.62], [3.89, 8.47, 5.78], [3.1, 5.94, 5.8], [0.77, 6.66, 6.92], [1.54, 9.18, 6.93], [3.1, 7.39, 8.08], [3.88, 9.92, 8.07], [0.76, 8.09, 9.18], [1.54, 5.56, 9.23], [3.9, 6.31, 10.37], [3.08, 8.82, 10.37], [1.56, 7.01, 11.45], [0.76, 9.48, 11.45], [3.92, 7.74, 12.7], [3.07, 5.18, 12.71], [1.57, 7.02, 13.96], [0.85, 9.56, 13.89], [3.1, 8.82, 15.02], [3.93, 6.33, 15.02], [0.79, 8.12, 16.18], [1.57, 5.6, 16.14], [3.14, 7.4, 17.31], [3.93, 9.91, 17.32], [0.81, 6.67, 18.46], [1.58, 9.21, 18.44], [3.92, 8.48, 19.6], [3.14, 5.96, 19.6], [1.57, 7.74, 20.76], [0.79, 5.22, 20.75], [3.92, 7.02, 21.88], [3.13, 9.55, 21.87], [0.77, 8.82, 23.05], [1.58, 6.3, 23.06], [6.26, 6.3, 2.32], [5.44, 8.82, 2.33], [8.58, 7.02, 3.51], [7.79, 9.54, 3.51], [6.23, 7.73, 4.63], [5.45, 5.21, 4.63], [8.57, 8.47, 5.79], [7.79, 5.94, 5.79], [5.45, 6.66, 6.91], [6.23, 9.18, 6.9], [7.79, 7.4, 8.06], [8.56, 9.92, 8.07], [5.44, 8.11, 9.18], [6.24, 5.58, 9.2], [8.53, 6.29, 10.34], [7.76, 8.84, 10.36], [6.22, 7.02, 11.43], [5.43, 9.54, 11.44], [8.48, 7.78, 12.65], [7.78, 5.24, 12.68], [6.28, 7.04, 13.94], [5.46, 9.55, 13.94], [7.83, 8.86, 15.02], [8.65, 6.33, 14.98], [5.51, 8.13, 16.18], [6.3, 5.62, 16.18], [7.84, 7.41, 17.31], [8.61, 9.92, 17.3], [5.49, 6.68, 18.47], [6.27, 9.2, 18.47], [8.6, 8.49, 19.6], [7.82, 5.96, 19.6], [6.26, 7.74, 20.76], [5.48, 5.22, 20.76], [8.6, 7.02, 21.87], [7.81, 9.55, 21.87], [5.45, 8.82, 23.06], [6.27, 6.3, 23.06], [6.26, 11.34, 2.32], [5.44, 13.87, 2.33], [8.58, 12.06, 3.51], [7.79, 14.59, 3.5], [6.24, 12.78, 4.63], [5.45, 10.26, 4.63], [8.57, 13.52, 5.78], [7.79, 11.0, 5.79], [5.44, 11.71, 6.91], [6.23, 14.22, 6.91], [7.79, 12.43, 8.07], [8.57, 14.97, 8.07], [5.43, 13.16, 9.19], [6.22, 10.64, 9.2], [8.58, 11.36, 10.38], [7.77, 13.87, 10.37], [6.22, 12.07, 11.45], [5.42, 14.59, 11.46], [8.59, 12.8, 12.72], [7.74, 10.29, 12.68], [6.26, 12.1, 13.95], [5.48, 14.62, 13.94], [7.82, 13.89, 15.02], [8.64, 11.38, 15.0], [5.49, 13.18, 16.2], [6.24, 10.65, 16.18], [7.83, 12.45, 17.31], [8.61, 14.99, 17.31], [5.48, 11.72, 18.47], [6.27, 14.24, 18.48], [8.61, 13.52, 19.58], [7.82, 11.0, 19.59], [6.26, 12.79, 20.76], [5.47, 10.27, 20.76], [8.6, 12.07, 21.87], [7.82, 14.6, 21.87], [5.45, 13.87, 23.05], [6.27, 11.35, 23.06], [1.52, 1.9, 11.54]]}, "run_times": ["search for forms and paths on the learned potential PET-MAD, 13 runs (95 to 176 atoms): 2 to 3,198 s each on 8 vCPUs (AMD EPYC, Intel Xeon).", "search for forms and paths on the learned potential PET-MAD, 2 runs (175 to 177 atoms): 1,709 to 3,356 s each on 16 vCPUs (AMD EPYC, Intel Xeon).", "force constants on the learned potential PET-MAD, from which DFT's optimiser starts, 10 runs (175 to 176 atoms): 43 to 166 s each on 8 vCPUs (AMD EPYC, Intel Xeon).", "r²SCAN relaxations of forms, paths and saddles in the DFT code, 11 runs (175 to 176 atoms): 17 to 84 s each on one H100.", "r²SCAN single point, with a search for lower electronic states, in the DFT code, 13 runs (175 to 176 atoms): 60 to 89 s each on one H100.", "PBEsol stresses of the perfect crystal, for its lattice, in the DFT code (2 atoms): 13 s on 16 vCPUs (AMD EPYC).", "PBEsol single point, with a search for lower electronic states, in the DFT code, 4 runs (175 to 176 atoms): 28 to 34 s each on one H100.", "RPBE stresses of the perfect crystal, for its lattice, in the DFT code (2 atoms): 13 s on 16 vCPUs (AMD EPYC).", "RPBE single point, with a search for lower electronic states, in the DFT code, 5 runs (175 to 176 atoms): 27 to 36 s each on one H100.", "r²SCAN single point, with a search for lower electronic states, in the DFT code (176 atoms): 61 s on one H200.", "PBEsol single point, with a search for lower electronic states, in the DFT code (176 atoms): 31 s on one H200.", "r²SCAN relaxations of forms, paths and saddles in the DFT code, 8 runs (95 to 96 atoms): 200 to 786 s each on 8 vCPUs (AMD EPYC, AMD EPYC 9755).", "r²SCAN single point, with a search for lower electronic states, in the DFT code, 8 runs (95 to 96 atoms): 676 to 1,234 s each on 8 vCPUs (AMD EPYC, AMD EPYC 9755).", "PBEsol single point, with a search for lower electronic states, in the DFT code, 5 runs (95 to 96 atoms): 238 to 460 s each on 8 vCPUs (AMD EPYC, Intel Xeon).", "RPBE single point, with a search for lower electronic states, in the DFT code, 5 runs (95 to 96 atoms): 251 to 558 s each on 8 vCPUs (AMD EPYC, AMD EPYC 9755, Intel Xeon)."]}